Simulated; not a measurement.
{"formula": "Zr3AlGe5", "space_group": "Amm2", "property": "orbital make-up of the electronic states", "method": {"name": "r²SCAN, with Löwdin's projections of the states", "program": "our DFT code", "known_error": "In our tests on 61 crystals, our DFT code and VASP agreed within 0.05 eV on a centre and 1 point on a share nine times in ten, but another choice of orbitals often changes a share by 10 to 60% of itself, and typically moves a centre by 0.1 eV, or by 0.3 for an early metal's d and 0.7 for a metal's p."}, "notes": ["Our DFT code projects the states on free atoms' orbitals, made orthogonal by Löwdin's method, and our own script averages over energy, so counts and shares are approximate.", "A shell's centre is the mean energy of the middle 80% of its filled states, over all its element's atoms, and its marks are the means around their 10% and 90% points. Its count includes its share of the bonds, so a formally empty shell has one too.", "Energies are from the Fermi level, and states are counted down to −17 eV. A shell may have gaps between its marks, so its centre is a mean and needn't be a level. Weight in a distant band can pull a mark far out, and the centre too.", "Densities of states are of both spins, and are converged to about 5%, except beside narrow peaks and in dips. Those at the Fermi level are averaged over about 0.1 eV, so beside a steep edge they take in its tail.", "The rest of the states lies in shells that aren't named, such as most elements' outer s, or in no orbital, as between the atoms. Most metals' empty p shells aren't projected on, so their neighbours' counts and shares take in part of that weight."], "values": {"filled_shells": {"Zr 4d": {"electrons_per_atom": 3.3, "centre_eV": -2.44, "lower_mark_eV": -7.1, "upper_mark_eV": -0.6}, "Al 3p": {"electrons_per_atom": 2.0, "centre_eV": -3.75, "lower_mark_eV": -9.7, "upper_mark_eV": -0.8}, "Ge 4s": {"electrons_per_atom": 1.3, "centre_eV": -8.8, "lower_mark_eV": -11.3, "upper_mark_eV": -4.2}, "Ge 4p": {"electrons_per_atom": 2.7, "centre_eV": -3.35, "lower_mark_eV": -7.6, "upper_mark_eV": -1.3}}, "states_at_the_fermi_level_per_eV_per_atom": 0.24, "mean_states_per_eV_per_atom_in_ranges_from_the_fermi_level": {"−1.5 to 0 eV": 0.43, "−0.3 to 0 eV": 0.27, "0 to 0.3 eV": 0.22, "0 to 1.5 eV": 0.33}, "shares_at_the_fermi_level_percent": {"Zr 4d": 60, "Ge 4p": 27, "Al 3p": 6, "Ge 4s": 3, "the rest": 4}, "states_at_the_fermi_level_per_eV_per_atom_of_its_element": {"Zr 4d": 0.44, "Al 3p": 0.13, "Ge 4s": 0.012, "Ge 4p": 0.12}}, "structure": {"cell": {"a": 3.782, "b": 3.82, "c": 45.26}, "sites": [["Zr", "2a", 0, 0, 0], ["Zr", "2a", 0, 0, 0.3324], ["Zr", "2a", 0, 0, 0.6658], ["Zr", "2b", 0.5, 0, 0.2652], ["Zr", "2b", 0.5, 0, 0.5965], ["Zr", "2b", 0.5, 0, 0.9314], ["Al", "2a", 0, 0, 0.2157], ["Al", "2a", 0, 0, 0.8817], ["Ge", "2a", 0, 0, 0.1137], ["Ge", "2a", 0, 0, 0.4431], ["Ge", "2a", 0, 0, 0.5482], ["Ge", "2a", 0, 0, 0.7783], ["Ge", "2b", 0.5, 0, 0.0482], ["Ge", "2b", 0.5, 0, 0.154], ["Ge", "2b", 0.5, 0, 0.3816], ["Ge", "2b", 0.5, 0, 0.4835], ["Ge", "2b", 0.5, 0, 0.7157], ["Ge", "2b", 0.5, 0, 0.8195]], "relaxed_in": "r²SCAN", "starting_structure": "a guess, made by putting other elements into another crystal's structure, and relaxing or resizing it with learned potentials"}, "ground_state": {"method": "r²SCAN", "program": "our DFT code", "energy_above_hull_meV_per_atom": 0, "magnetic_order": "none"}, "notes_on_the_results": {"notes": ["Within 1.5 eV of the Fermi level the density of states, per eV and atom and averaged over about 0.1 eV, is highest (0.62) at the lower end of that range. Within 1.5 eV of the Fermi level it is lowest (0.14) at +0.45 eV."]}, "run_times": {"this_property": ["Our DFT code, r²SCAN single point with density of states (18 atoms, 9×9×9 k-mesh, 17×17×17 k-mesh for the density of states): 9.1 min on 16 vCPUs (AMD EPYC)."]}}